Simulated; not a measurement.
{"property": "how strain changes a point defect's energies", "host": "hexagonal La2O3", "formula": "La2O3", "defect": "Al on a site of La paired with an interstitial O", "symbol": "Al_La–O_i", "method": "Plane-wave PAW DFT, in a supercell of 120 sites with one k-point away from Γ, Gaussian smearing of 0.01 eV and no symmetry, at 0 K and without vibrations, dispersion or spin–orbit coupling. Each charge starts from its own lowest site, structure and spin, which a search of many sites, rebonded shapes and random moves had found in r²SCAN and HSE06, without strain and with an older build. HSE06 relaxed the atoms to 0.005 eV/Å without strain, and to 0.01 at each strain of the series. DD-r²SCAN and r²SCAN each moved the atoms again, without strain. Each method has its own lattice and elastic constants, and its cutoff's middle is 510 eV in HSE06, 570 eV in DD-r²SCAN and 570 eV in r²SCAN. DD-r²SCAN is a dielectric-dependent global hybrid on r²SCAN, whose 22.5% of exact exchange is the inverse of r²SCAN's optical permittivity. Each relaxed cell was searched for lower electronic states, with an open shell's net spin held. A strained one starts from the unstrained structure and magnetic order, so another form may come lower under strain. Dipoles come from the stress less the perfect supercell's, averaged over the defect's own symmetry. Charged formation energies have Kumagai and Oba's correction, with r²SCAN's static permittivity and its slope in the strain. Their dipoles take the band edge's own slope, in place of the program's estimated offset.", "known_error": "Against measurements, and as a share of their mean size, HSE06 missed the volumes of 12 dopants in Si, Ge, GaAs and diamond by 20% on average, the pressure shifts of 16 levels in Si, Ge, GaAs and InP by 19%, and the traceless dipoles of 6 defects in Si and diamond by 26%, with every clear sign right. Most of those levels' shifts are largely the band's own. No other host was checked, and so no oxide or nitride.", "definitions": "Strain and stress are positive in tension. The conventional cell's a lies along x and its b in the plane of x and y, and tensors are listed as xx, yy, zz, yz, xz and xy. The elastic dipole is minus the formation energy's slope in the strain, with the atoms' chemical potentials fixed. The relaxation volume is that energy's slope in the pressure, where 1 Å³ is 6.24 meV/GPa. It's the crystal's change of volume at a fixed number of sites. An atom's listed neighbours are only its nearest, and may leave out bonds that are over about a tenth longer. A charged defect's values depend on where its electrons go, and have the Fermi level tied to the valence band's top unless they name the conduction band. Where a strain splits either edge, dipoles and slopes take its mean, while the series takes the highest valence state and the lowest conduction one. In this host two valleys of the valence band's top are nearly level, so its slope is a blend of theirs. Under biaxial strain the crystal is a film on the named plane with a free face, and under uniaxial stress a bar along the named direction with free sides, both by linear elasticity. Slopes are for the printed orientation under each equivalent plane or direction. The series takes at each sign the one that lowers the energy most, as if the defect could turn. Each charge is oriented and turned by itself, so the difference of two charges' printed slopes needn't be a level's. The values hold only for the printed form and its copies under the host's symmetry. Any form on an unlike site or along an unlike bond wasn't strained, though it can lie close in energy and have slopes of the other sign.", "notes": ["At the charge 0: In the search this pair lay above its separated parts at every Fermi level, so it isn't bound, and would last only while they can't move.", "By the search it can also take the charge +2, at which it wasn't strained.", "All the methods share a supercell and k-point that needn't have the host's symmetry. Where an unpaired electron has nearly equal orbitals to choose from, that can pick one or turn the dipole.", "At a biaxial strain of +2% in HSE06, the charge +1 may have changed its form, as an atom moved 0.40 Å."], "host_crystal": {"space_group": "P-3m1", "a_b_c_Å": {"HSE06": [3.919, 3.919, 6.139], "DD-r²SCAN": [3.923, 3.923, 6.111], "r²SCAN": [3.935, 3.935, 6.127]}, "volume_per_atom_Å3": {"HSE06": 16.33, "DD-r²SCAN": 16.29, "r²SCAN": 16.43}, "bulk_modulus_GPa": {"HSE06": 117, "DD-r²SCAN": 121, "r²SCAN": 116}, "elastic_constants_in_HSE06_GPa": {"C11": 215, "C12": 127, "C13": 83, "C14": 35, "C24": -35, "C33": 138, "C44": 63, "C56": 35, "C66": 44}, "band_gap_eV": {"HSE06": 5.28, "DD-r²SCAN": 6.05, "r²SCAN": 4.23}, "gap_under_pressure_meV_per_GPa": {"HSE06": 5.2, "DD-r²SCAN": 3.0, "r²SCAN": 1.8}, "dipole_to_add_per_unit_charge_for_the_conduction_band_in_HSE06_eV": [3.6, 3.6, -1.3, 0.0, 0.0, 0.0]}, "states": [{"charge": 1, "net_spin_μB": 1, "structure_in_HSE06": {"point_group_within_0.04_Å": "1", "in_words": "One Al has 4 O at 1.80 to 1.84 Å, and lies 0.85 Å from a site of La, which in the perfect crystal has 7 neighbours at a mean 2.53 Å. One O lies between the sites, with 1 O at 1.33 Å, 1 La at 2.57 Å and 1 La at 2.97 Å. The host's other largest moves are O by 0.55 Å, O by 0.44 Å, O by 0.42 Å and O by 0.42 Å. The largest moments, in μB, are 0.52 on O, 0.29 on O and 0.10 on O.", "nearest_atoms_Å": ["O 0.48 -0.09 1.03", "Al -0.48 0.09 -1.04", "O 1.37 -1.05 1.26", "O -2.02 0.99 -0.79", "O -0.50 -1.72 -0.94", "O 1.08 1.05 -0.98", "O -0.52 0.13 -2.87", "La 1.40 1.41 2.90", "La -0.68 -2.12 2.86", "O -0.47 2.81 1.42"]}, "Bader_charges_and_volumes_in_HSE06": "Al +2.56 e and 3.6 Å³; O -0.39 e and 11.1 Å³; the perfect host's La +2.13 e and 18.6 Å³; the perfect host's O -1.42 e and 14.8 Å³", "elastic_dipole_eV": {"HSE06": [-6.6, -3.5, 7.1, 2.0, -2.2, 2.9], "DD-r²SCAN": [-8.6, -5.3, 6.2, 2.2, -2.2, 3.0], "r²SCAN": [-9.2, -6.1, 5.4, 2.2, -1.9, 2.7]}, "relaxation_volume_Å3": {"HSE06": 3.3, "DD-r²SCAN": 1.9, "r²SCAN": 0.9}, "relaxation_volume_with_the_Fermi_level_at_the_conduction_band_Å3": {"HSE06": 4.2, "DD-r²SCAN": 2.3, "r²SCAN": 1.2}, "slopes_of_the_formation_energy": {"meV_per_%_of_biaxial_strain": {"(0 0 1)": {"HSE06": 188, "DD-r²SCAN": 217, "r²SCAN": 222}}, "meV_per_%_of_strain_under_uniaxial_stress": {"[1 0 0]": {"HSE06": 77, "DD-r²SCAN": 86, "r²SCAN": 86}, "[1 1 0]": {"HSE06": -49, "DD-r²SCAN": -37, "r²SCAN": -30}, "[0 1 0]": {"HSE06": 68, "DD-r²SCAN": 76, "r²SCAN": 72}}}}, {"charge": 0, "net_spin_μB": 0, "structure_in_HSE06": {"point_group_within_0.1_Å": "1", "in_words": "One Al has 5 O at 1.84 to 2.00 Å, and lies 0.64 Å from a site of La, which in the perfect crystal has 7 neighbours at a mean 2.53 Å. One O lies between the sites, with 1 O at 1.46 Å, 1 Al at 2.00 Å and 2 La at 2.59 Å. The host's other largest moves are O by 0.59 Å, O by 0.43 Å, O by 0.41 Å and O by 0.35 Å.", "nearest_atoms_Å": ["Al -0.27 0.15 -0.95", "O 0.27 -0.15 0.95", "O 1.53 -0.88 1.09", "O -1.86 1.07 -0.83", "O 1.29 1.17 -1.08", "O -0.36 -1.71 -1.08", "O -0.36 0.21 -2.87", "La 1.45 1.40 2.65", "La -0.48 -1.95 2.65", "O -2.67 -1.14 1.30", "O -0.35 2.90 1.28"]}, "Bader_charges_and_volumes_in_HSE06": "Al +2.56 e and 3.6 Å³; O -0.80 e and 11.5 Å³", "elastic_dipole_eV": {"HSE06": [-9.3, -7.3, 1.9, 2.4, -4.2, 1.8], "DD-r²SCAN": [-11.1, -8.8, 0.9, 2.5, -4.3, 1.9], "r²SCAN": [-10.4, -8.1, 1.1, 2.3, -4.0, 1.9]}, "relaxation_volume_Å3": {"HSE06": -2.7, "DD-r²SCAN": -4.1, "r²SCAN": -3.7}, "slopes_of_the_formation_energy": {"meV_per_%_of_biaxial_strain": {"(0 0 1)": {"HSE06": 189, "DD-r²SCAN": 211, "r²SCAN": 200}}, "meV_per_%_of_strain_under_uniaxial_stress": {"[1 0 0], [0 1 0]": {"HSE06": 72, "DD-r²SCAN": 79, "r²SCAN": 74}, "[1 1 0]": {"HSE06": -47, "DD-r²SCAN": -36, "r²SCAN": -34}}}}, {"charge": -2, "net_spin_μB": 0, "structure_in_HSE06": {"point_group_within_0.1_Å": "m", "in_words": "One Al has 4 O at 1.77 to 1.81 Å, and lies 0.88 Å from a site of La, which in the perfect crystal has 7 neighbours at a mean 2.53 Å. One O lies between the sites, with 3 La at 2.44 to 2.46 Å, 6 O at 2.61 to 2.77 Å and 3 La at 2.72 to 2.75 Å. The host's other largest moves are O by 0.59 Å, O by 0.47 Å, O by 0.46 Å and O by 0.35 Å.", "nearest_atoms_Å": ["O 1.88 1.08 -0.29", "Al -1.88 -1.08 0.29", "O -0.37 -0.21 0.61", "O -3.40 -0.18 0.51", "O -1.87 -2.85 0.50", "O -1.78 -1.02 -1.52", "La 0.30 0.17 -1.91", "La 0.14 2.19 1.04", "La 1.97 -0.99 1.05", "O 2.07 -1.27 -1.42", "O -0.04 2.44 -1.44", "O 2.04 3.59 0.62", "O 4.13 -0.07 0.62", "La 3.91 2.23 1.09", "La 3.94 0.08 -1.81", "La 2.07 3.36 -1.81", "O 4.13 2.35 -1.30", "O -4.09 -2.34 2.77"]}, "Bader_charges_and_volumes_in_HSE06": "Al +2.54 e and 3.9 Å³; O -1.37 e and 11.4 Å³", "elastic_dipole_eV": {"HSE06": [0.5, 2.1, 6.7, 0.7, 1.3, -1.4], "DD-r²SCAN": [-1.6, 0.0, 4.7, 0.7, 1.2, -1.3], "r²SCAN": [-0.2, 1.3, 3.5, 0.6, 1.1, -1.3]}, "relaxation_volume_Å3": {"HSE06": 6.3, "DD-r²SCAN": 3.6, "r²SCAN": 3.3}, "relaxation_volume_with_the_Fermi_level_at_the_conduction_band_Å3": {"HSE06": 4.6, "DD-r²SCAN": 2.6, "r²SCAN": 2.7}, "slopes_of_the_formation_energy": {"meV_per_%_of_biaxial_strain": {"(0 0 1)": {"HSE06": 55, "DD-r²SCAN": 75, "r²SCAN": 34}}, "meV_per_%_of_strain_under_uniaxial_stress": {"[1 0 0], [1 1 0]": {"HSE06": 29, "DD-r²SCAN": 33, "r²SCAN": 24}, "[0 1 0]": {"HSE06": -31, "DD-r²SCAN": -22, "r²SCAN": -28}}}}], "levels": [{"transition": "(+1/0)", "above_the_valence_band_eV": {"HSE06": 1.07, "DD-r²SCAN": 1.46, "r²SCAN": 0.41}, "growth_of_its_distance_from_the_valence_band_meV_per_GPa": {"HSE06": -38, "DD-r²SCAN": -37, "r²SCAN": -29}, "growth_of_its_distance_from_the_conduction_band_meV_per_GPa": {"HSE06": 43, "DD-r²SCAN": 40, "r²SCAN": 30}}, {"transition": "(0/-2)", "above_the_valence_band_eV": {"HSE06": 2.0, "DD-r²SCAN": 2.37, "r²SCAN": 1.2}, "growth_of_its_distance_from_the_valence_band_meV_per_GPa": {"HSE06": 28, "DD-r²SCAN": 24, "r²SCAN": 22}, "growth_of_its_distance_from_the_conduction_band_meV_per_GPa": {"HSE06": -23, "DD-r²SCAN": -21, "r²SCAN": -20}}], "agreement_of_the_methods": "Each of the defect's volumes and slopes has 3 methods. Of the 19 that aren't close to zero, they agree on every sign, and their range is a median 27% of the largest size. They agree on the order of the charges' volumes.", "series_in_HSE06": {"hydrostatic_pressure": {"volume_change_%": [-1.5, 0.0, 1.5], "pressure_GPa": [1.81, 0.0, -1.7], "band_gap_eV": [5.284, 5.28, 5.272], "charge_+1": {"change_in_formation_energy_meV": [29, 0, -53], "the_same_at_the_conduction_band_meV": [33, 0, -60], "mean_distance_from_Al_to_its_4_nearest_O_Å": [1.823, 1.821, 1.813], "mean_distance_from_O_to_its_1_nearest_O_Å": [1.334, 1.331, 1.326]}, "charge_0": {"change_in_formation_energy_meV": [-36, 0, 22], "mean_distance_from_Al_to_its_5_nearest_O_Å": [1.893, 1.899, 1.905], "mean_distance_from_O_to_its_1_nearest_O_Å": [1.461, 1.464, 1.466]}, "charge_-2": {"change_in_formation_energy_meV": [50, 0, -81], "mean_distance_from_Al_to_its_4_nearest_O_Å": [1.785, 1.787, 1.789], "mean_distance_from_O_to_its_4_nearest_La_Å": [2.516, 2.518, 2.521]}, "(+1/0)_above_the_valence_band_eV": [1.007, 1.072, 1.147], "(0/-2)_above_the_valence_band_eV": [2.048, 1.953]}, "biaxial_strain_on_(0 0 1)": {"strain_%": [-2.0, -1.0, 0.0, 1.0, 2.0], "stress_GPa": [-5.24, -2.52, 0.0, 2.3, 4.39], "volume_change_per_unit_strain": 0.79, "band_gap_eV": [5.377, 5.353, 5.28, 5.163, 5.05], "rise_of_the_valence_top_beyond_its_mean_slope_meV": [62, 15, 0, 29, 56], "charge_+1": {"change_in_formation_energy_meV": [-392, -193, 0, 194, 321], "the_same_at_the_conduction_band_meV": [-295, -120, 0, 77, 91], "mean_distance_from_Al_to_its_4_nearest_O_Å": [1.805, 1.813, 1.821, 1.826, 1.815], "mean_distance_from_O_to_its_1_nearest_O_Å": [1.333, 1.332, 1.331, 1.33, 1.316]}, "charge_0": {"change_in_formation_energy_meV": [-448, -207, 0, 170, 295], "mean_distance_from_Al_to_its_5_nearest_O_Å": [1.893, 1.896, 1.899, 1.902, 1.905], "mean_distance_from_O_to_its_1_nearest_O_Å": [1.464, 1.464, 1.464, 1.464, 1.462]}, "charge_-2": {"change_in_formation_energy_meV": [-284, -99, 0, -15, -59], "mean_distance_from_Al_to_its_4_nearest_O_Å": [1.774, 1.781, 1.787, 1.793, 1.797], "mean_distance_from_O_to_its_4_nearest_La_Å": [2.513, 2.514, 2.518, 2.523, 2.531]}, "(+1/0)_above_the_valence_band_eV": [1.017, 1.058, 1.072, 1.049, 1.046]}, "uniaxial_stress_along_[1 0 0]_unless_another_is_named": {"strain_%": [-1.0, 0.0, 1.0], "stress_GPa": [-0.83, 0.0, 0.81], "volume_change_per_unit_strain": 0.13, "band_gap_eV": [5.257, 5.28, 5.249], "rise_of_the_valence_top_beyond_its_mean_slope_meV": [35, 0, 14], "charge_+1": {"direction": ["[1 0 0]", null, "[1 1 0]"], "change_in_formation_energy_meV": [-42, 0, -38], "the_same_at_the_conduction_band_meV": [-65, 0, -69], "mean_distance_from_Al_to_its_4_nearest_O_Å": [1.819, 1.821, 1.825], "mean_distance_from_O_to_its_1_nearest_O_Å": [1.331, 1.331, 1.33]}, "charge_0": {"direction": ["[1 0 0]", null, "[1 1 0]"], "change_in_formation_energy_meV": [-73, 0, -50], "mean_distance_from_Al_to_its_5_nearest_O_Å": [1.898, 1.899, 1.899], "mean_distance_from_O_to_its_1_nearest_O_Å": [1.464, 1.464, 1.463]}, "charge_-2": {"direction": ["[1 0 0]", null, "[0 1 0]"], "change_in_formation_energy_meV": [-104, 0, -64], "mean_distance_from_Al_to_its_4_nearest_O_Å": [1.786, 1.787, 1.788], "mean_distance_from_O_to_its_4_nearest_La_Å": [2.512, 2.518, 2.506]}, "(+1/0)_above_the_valence_band_eV": [1.042, 1.072, 1.061]}}, "run_times": ["HSE06 relaxation and search for lower states of the perfect supercell, in the DFT code (120 atoms): 48 s on one H200.", "HSE06 relaxation and search for lower states, in the DFT code, 3 runs (121 atoms): 33 to 55 s each on one H100.", "HSE06 relaxations and searches for lower states under strain of the perfect supercell, in the DFT code, 5 runs (120 atoms): 47 to 87 s each on one H200.", "HSE06 relaxations and searches for lower states under strain, in the DFT code, 3 runs (121 atoms): 194 to 313 s each on one H100.", "DD-r²SCAN relaxation and search for lower states of the perfect supercell, in the DFT code (120 atoms): 39 s on one H200.", "DD-r²SCAN relaxation and search for lower states, in the DFT code, 3 runs (121 atoms): 45 to 58 s each on one H100.", "r²SCAN relaxation and search for lower states of the perfect supercell, in the DFT code (120 atoms): 177 s on 8 vCPUs (AMD EPYC).", "r²SCAN relaxation and search for lower states, in the DFT code, 3 runs (121 atoms): 283 to 655 s each on 8 vCPUs (AMD EPYC, Intel Xeon)."]}